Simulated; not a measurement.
{"material": "P4/mmm NbRu(101) on Pnma GeS(100)", "family": "metals on semiconductors and insulators", "design": {"substrate": "GeS", "film": "NbRu", "fit": 1}, "method": "One abrupt interface between two stoichiometric slabs in vacuum, at 0 K, with the film strained to the substrate. Indices are on the axes of each space group's standard setting. Each crystal was relaxed beforehand in r²SCAN+rVV10 in VASP. The learned potential PET-MAD ranked its faces and endings, and with D3 chose the arrangement, and but for magnetic metals and some other magnets set the film's thinning and inner displacements and each slab's far face, which DFT holds as they are. r²SCAN+rVV10 in our DFT code (PAW, 480 eV, dipole correction) relaxed up to 6 Å on each side of the interface, and the same atoms of each slab alone, for up to three pairs of endings. The values are those of the pair with the highest work of separation less the cost of its two cuts, which is the potential's less what the bare slabs gain in DFT. Band edges are those of the unstrained bulk crystals in HSE06, plus any spin–orbit shift from r²SCAN in VASP, lined up by the atoms' potentials in each slab's middle, and followed to the interface along any field there.", "check_against_measurements": {"summary": "The barriers were compared with published measurements on 249 pairs, whatever face was measured and with a pair's two barriers related by its measured gap, and were 0.45 eV off for electrons and 0.53 for holes (root mean square), with the largest misses on wide gaps. Their differences between two substrates under one metal beat predicting none, though for electrons only narrowly without the gaps of over 5 eV, but those between two metals on one substrate didn't: they were 0.44 eV off against 0.38, though 70% of those measured at 0.2 eV or more had the right sign. The works were compared with those of 62 pairs, mostly from liquid drops on ceramics or glass and then raised by 28% (the median by which the solid metals' calculated surface energies exceed their liquids' measured surface tensions), and were 0.76 J/m² too high on average, most of all on nitrides, SiC and diamond, and their differences were worse than predicting none (1.04 against 0.54 J/m²). The dipole is unchecked. Where two metals' barriers were calculated to differ by 0.65 eV or more, the measured difference was typically a third of that, so a ranking of metals is the calculation's, and may not hold in real contacts. The 25 electron barriers that were calculated at 0.6 eV or less, with 1.5 eV or more for holes, were 0.5 eV too low on average. About a fifth of the library was added after this comparison: most of its magnets, ordered alloys and semimetals, every crystal of over 24 atoms, and those with Pr, Nd or a noble gas. Eleven electron barriers with those metals, seven of them Cr's, were then 0.77 eV off, or 0.43 without Cr on BN, which was 2.2 eV too low. Three more were stopped unfinished.", "properties": {"electron barrier": {"bar": "missed, with an error in a change of substrate of 0.63 eV, against a bar of 0.40 and 1.31 for predicting no change", "least_change_taken_as_resolved": "0.65 eV"}, "hole barrier": {"bar": "missed, with an error in a change of substrate of 0.80 eV, against a bar of 0.40 and 1.71 for predicting no change", "least_change_taken_as_resolved": "0.8 eV"}}, "failed": {"a barrier's change between two metals on one substrate": "an error of 0.44 eV, against a bar of 0.40 and 0.38 for predicting no change", "work of separation": "an error in a change of 1.04 J/m², against a bar of 0.45 and 0.54 for predicting no change"}}, "known_limit": "Against measurements of liquid metals on crystals with a gap, this method's works of separation did worse than predicting no change. They are those of ideal, clean faces, and can be many times the measured ones, above all on diamond, SiC and nitrides.", "warnings": ["Nothing tests how far the two crystals would react in time, or whether this interface could be grown. Other faces, endings or oxygen contents can give very different values."], "substrate": {"formula": "GeS", "space_group": "Pnma", "lattice_lengths_A": [10.519, 3.602, 4.409], "face": "(100)", "cells_in_the_ending": 1, "outer_planes_before_relaxing": "GeS, GeS at 2.5 Å", "on_the_relaxed_bare_face": "each element's outermost atom lies at a depth of 0.0 Å for Ge and 0.3 Å for S", "hse06_gap_eV": 1.69, "r2scan_rvv10_gap_without_spin_orbit_coupling_eV": 1.3, "spin_orbit_coupling_included": true, "bare_ionisation_energy_eV": 5.16, "bare_electron_affinity_eV": 3.47}, "film": {"formula": "NbRu", "space_group": "P4/mmm", "lattice_lengths_A": [3.039, 3.039, 3.399], "face": "(101)", "cells_in_the_ending": 1, "outer_planes_before_relaxing": "NbRu, NbRu at 2.3 Å", "on_the_relaxed_bare_face": "each element's outermost atom lies at a depth of 0.0 Å for Nb and 0.3 Å for Ru", "note": "The lattice lengths are the unstrained crystal's, and the bare levels the strained film's.", "bare_work_function_eV": 4.46}, "fit": "6 cells of NbRu(101) on 5 of GeS(100), with [10-1] along [001], in 79.4 Å² and 172 atoms; the film is strained by −1.2% and −3.3% in the plane and +2.8% along its normal", "values": {"electron_barrier_eV": 0.71, "hole_barrier_eV": 0.98, "work_of_separation_J_per_m2": 2.14, "shortest_distance_across_A": 2.45, "interface_dipole_eV": 0.28}, "standard_errors": {}, "definitions": {"electron_barrier_eV": "The substrate's conduction edge less the Fermi level.", "hole_barrier_eV": "The Fermi level less the substrate's valence edge.", "work_of_separation_J_per_m2": "The energy to part the interface into two relaxed slabs, with the film still strained.", "shortest_distance_across_A": "The shortest distance between an atom of the substrate and one of the film.", "interface_dipole_eV": "How far joining raises the film's levels against the substrate's, from where a common vacuum level puts them."}, "search": ["the learned potential PET-MAD, with D3's dispersion, relaxed 32 placings, and has a work of separation of 2.35 J/m² for this one", "GeS ends, before relaxing and in one cell of its face, in GeS, GeS at 2.5 Å", "NbRu ends, before relaxing and in one cell of its face, in NbRu, NbRu at 2.3 Å"], "other_endings": [], "bonding": "shortest distance across 2.45 Å (Nb–S, the film's atom first); contacts within 1.17 times their covalent radii and 0.7 Å of both atoms' shortest: Nb–S 8.8 per nm² at 2.45–2.72 Å, Ru–Ge 8.8 per nm² at 2.48–2.73 Å, Nb–Ge 10.1 per nm² at 2.54–3.18 Å", "structure": {"cell_A": [[0.0, 4.409, 0.0], [-18.01, 0.0, 0.0], [0.0, 0.0, 51.2]], "symbols": "Ge S S Ge Ge S S Ge Ge S S Ge Ge S S Ge Ge S S Ge Ge S S Ge Ge S S Ge Ge S S Ge Ge S S Ge Ge S S Ge Ge S S Ge Ge S S Ge Ge S S Ge Ge S S Ge Ge S S Ge Ge S S Ge Ge S S Ge Ge S S Ge Ge S S Ge Ge S S Ge Ge S S Ge Ge S S Ge Ge S S Ge Ge S S Ge Ge S S Ge Nb Ru Nb Ru Nb Ru Nb Ru Nb Ru Nb Ru Nb Ru Nb Ru Nb Ru Nb Ru Nb Ru Nb Ru Nb Ru Nb Ru Nb Ru Nb Ru Nb Ru Nb Ru Nb Ru Nb Ru Nb Ru Nb Ru Nb Ru Nb Ru Nb Ru Nb Ru Nb Ru Nb Ru Nb Ru Nb Ru Nb Ru Nb Ru Nb Ru Nb Ru Nb Ru Nb Ru", "substrate_atoms": 100, "positions_from_the_learned_potential_A": [[-11.71, 2.65, 6.72], [-13.51, 4.25, 7.03], [-11.7, 2.06, 9.06], [-13.5, 0.46, 9.37], [-11.71, 3.83, 12.09], [-13.51, 2.24, 12.38], [-11.71, 0.03, 14.45], [-13.51, 1.63, 14.75], [-11.71, 2.78, 17.35], [-13.51, 4.38, 17.64], [-11.71, 2.17, 19.71], [-13.51, 0.58, 20.01], [-11.71, 3.83, 22.61], [-13.51, 2.24, 22.9], [-11.71, 0.03, 24.97], [-13.51, 1.63, 25.27], [-11.71, 2.85, 27.71], [-13.51, 4.36, 28.09], [-11.77, 2.1, 30.15], [-13.51, 0.52, 30.61], [-8.11, 2.65, 6.72], [-9.9, 4.25, 7.03], [-8.1, 2.06, 9.06], [-9.9, 0.46, 9.37], [-8.1, 3.83, 12.09], [-9.91, 2.24, 12.38], [-8.1, 0.03, 14.45], [-9.91, 1.63, 14.75], [-8.1, 2.78, 17.35], [-9.91, 4.38, 17.64], [-8.1, 2.17, 19.71], [-9.91, 0.58, 20.01], [-8.1, 3.83, 22.61], [-9.91, 2.24, 22.9], [-8.1, 0.03, 24.97], [-9.91, 1.63, 25.27], [-8.11, 2.8, 28.02], [-9.93, 4.36, 28.23], [-8.22, 2.15, 30.43], [-9.99, 0.51, 30.69], [-4.5, 2.65, 6.72], [-6.3, 4.25, 7.03], [-4.5, 2.06, 9.06], [-6.3, 0.46, 9.37], [-4.5, 3.83, 12.09], [-6.3, 2.24, 12.38], [-4.5, 0.03, 14.45], [-6.3, 1.63, 14.75], [-4.5, 2.78, 17.35], [-6.3, 4.38, 17.64], [-4.5, 2.17, 19.71], [-6.3, 0.58, 20.01], [-4.5, 3.83, 22.61], [-6.3, 2.24, 22.9], [-4.5, 0.03, 24.97], [-6.3, 1.63, 25.27], [-4.5, 2.85, 27.92], [-6.34, 4.35, 28.42], [-4.51, 2.04, 30.28], [-6.03, 0.03, 30.94], [-0.9, 2.65, 6.72], [-2.7, 4.25, 7.03], [-0.9, 2.06, 9.06], [-2.7, 0.46, 9.37], [-0.9, 3.83, 12.09], [-2.7, 2.24, 12.38], [-0.9, 0.03, 14.45], [-2.7, 1.63, 14.75], [-0.9, 2.78, 17.35], [-2.7, 4.38, 17.64], [-0.9, 2.17, 19.71], [-2.7, 0.58, 20.01], [-0.9, 3.83, 22.61], [-2.7, 2.24, 22.9], [-0.9, 0.03, 24.97], [-2.7, 1.63, 25.27], [-0.9, 2.8, 28.02], [-2.67, 4.36, 28.42], [-0.78, 2.15, 30.43], [-2.96, 0.03, 30.94], [-15.31, 2.65, 6.72], [-17.11, 4.25, 7.03], [-15.31, 2.06, 9.06], [-17.11, 0.46, 9.37], [-15.31, 3.83, 12.09], [-17.11, 2.24, 12.38], [-15.31, 0.03, 14.45], [-17.11, 1.63, 14.75], [-15.31, 2.78, 17.35], [-17.11, 4.38, 17.64], [-15.31, 2.17, 19.71], [-17.11, 0.58, 20.01], [-15.31, 3.83, 22.61], [-17.11, 2.24, 22.9], [-15.31, 0.03, 24.97], [-17.11, 1.63, 25.27], [-15.31, 2.85, 27.71], [-17.09, 4.37, 28.23], [-15.24, 2.1, 30.15], [-17.03, 0.52, 30.69], [-0.01, 0.85, 44.48], [-1.5, 3.05, 44.22], [-0.01, 3.05, 42.07], [-1.51, 0.85, 42.21], [-0.01, 0.74, 39.79], [-1.51, 2.94, 39.79], [-0.0, 2.38, 37.55], [-1.52, 0.15, 37.35], [-0.02, 0.15, 35.18], [-1.49, 2.33, 35.17], [-0.13, 2.4, 32.81], [-1.56, 0.11, 33.15], [-3.01, 0.85, 44.48], [-4.51, 3.05, 44.22], [-3.01, 3.05, 42.07], [-4.51, 0.85, 42.21], [-3.01, 0.74, 39.79], [-4.51, 2.94, 39.79], [-3.02, 2.36, 37.54], [-4.51, 0.15, 37.35], [-3.02, 0.11, 35.14], [-4.51, 2.3, 35.12], [-3.01, 2.26, 32.26], [-4.5, 0.05, 33.07], [-6.01, 0.85, 44.48], [-7.51, 3.05, 44.22], [-6.01, 3.05, 42.07], [-7.51, 0.85, 42.21], [-6.01, 0.74, 39.79], [-7.51, 2.94, 39.79], [-6.0, 2.36, 37.54], [-7.5, 0.15, 37.35], [-5.99, 0.11, 35.14], [-7.52, 2.33, 35.17], [-6.01, 2.26, 32.26], [-7.45, 0.11, 33.15], [-9.01, 0.85, 44.48], [-10.51, 3.05, 44.22], [-9.01, 3.05, 42.07], [-10.51, 0.85, 42.21], [-9.01, 0.74, 39.79], [-10.51, 2.94, 39.79], [-9.01, 2.38, 37.55], [-10.52, 0.16, 37.33], [-8.99, 0.15, 35.18], [-10.53, 2.34, 35.11], [-8.89, 2.41, 32.81], [-10.47, 0.13, 33.02], [-12.01, 0.85, 44.48], [-13.51, 3.05, 44.22], [-12.01, 3.05, 42.07], [-13.52, 0.85, 42.21], [-12.01, 0.74, 39.79], [-13.52, 2.94, 39.79], [-12.02, 2.38, 37.54], [-13.51, 0.16, 37.31], [-12.01, 0.15, 35.13], [-13.51, 2.34, 35.06], [-11.96, 2.39, 32.66], [-13.51, 0.11, 32.98], [-15.02, 0.85, 44.48], [-16.51, 3.05, 44.22], [-15.01, 3.05, 42.07], [-16.52, 0.85, 42.21], [-15.02, 0.74, 39.79], [-16.52, 2.94, 39.79], [-15.0, 2.38, 37.54], [-16.51, 0.16, 37.33], [-15.01, 0.15, 35.13], [-16.5, 2.34, 35.11], [-15.07, 2.39, 32.66], [-16.56, 0.13, 33.03]], "relaxed_positions_A": [[-11.71, 2.65, 6.72], [-13.51, 4.25, 7.03], [-11.7, 2.06, 9.06], [-13.5, 0.46, 9.37], [-11.71, 3.83, 12.09], [-13.51, 2.24, 12.38], [-11.71, 0.03, 14.45], [-13.51, 1.63, 14.75], [-11.71, 2.78, 17.35], [-13.51, 4.38, 17.64], [-11.71, 2.17, 19.71], [-13.51, 0.58, 20.01], [-11.71, 3.83, 22.61], [-13.51, 2.24, 22.9], [-11.71, 0.03, 24.97], [-13.51, 1.63, 25.27], [-11.71, 3.15, 27.45], [-13.49, 4.62, 27.91], [-11.8, 2.45, 30.34], [-13.5, 0.85, 30.75], [-8.11, 2.65, 6.72], [-9.9, 4.25, 7.03], [-8.1, 2.06, 9.06], [-9.9, 0.46, 9.37], [-8.1, 3.83, 12.09], [-9.91, 2.24, 12.38], [-8.1, 0.03, 14.45], [-9.91, 1.63, 14.75], [-8.1, 2.78, 17.35], [-9.91, 4.38, 17.64], [-8.1, 2.17, 19.71], [-9.91, 0.58, 20.01], [-8.1, 3.83, 22.61], [-9.91, 2.24, 22.9], [-8.1, 0.03, 24.97], [-9.91, 1.63, 25.27], [-8.17, 3.04, 28.06], [-9.93, 4.59, 27.99], [-8.32, 2.54, 30.62], [-10.07, 0.79, 30.84], [-4.5, 2.65, 6.72], [-6.3, 4.25, 7.03], [-4.5, 2.06, 9.06], [-6.3, 0.46, 9.37], [-4.5, 3.83, 12.09], [-6.3, 2.24, 12.38], [-4.5, 0.03, 14.45], [-6.3, 1.63, 14.75], [-4.5, 2.78, 17.35], [-6.3, 4.38, 17.64], [-4.5, 2.17, 19.71], [-6.3, 0.58, 20.01], [-4.5, 3.83, 22.61], [-6.3, 2.24, 22.9], [-4.5, 0.03, 24.97], [-6.3, 1.63, 25.27], [-4.45, 3.09, 28.15], [-6.32, 4.57, 28.56], [-4.49, 2.25, 30.56], [-6.28, 0.31, 31.07], [-0.9, 2.65, 6.72], [-2.7, 4.25, 7.03], [-0.9, 2.06, 9.06], [-2.7, 0.46, 9.37], [-0.9, 3.83, 12.09], [-2.7, 2.24, 12.38], [-0.9, 0.03, 14.45], [-2.7, 1.63, 14.75], [-0.9, 2.78, 17.35], [-2.7, 4.38, 17.64], [-0.9, 2.17, 19.71], [-2.7, 0.58, 20.01], [-0.9, 3.83, 22.61], [-2.7, 2.24, 22.9], [-0.9, 0.03, 24.97], [-2.7, 1.63, 25.27], [-0.78, 3.06, 28.02], [-2.63, 4.58, 28.69], [-0.53, 2.45, 30.4], [-3.06, 0.34, 31.11], [-15.31, 2.65, 6.72], [-17.11, 4.25, 7.03], [-15.31, 2.06, 9.06], [-17.11, 0.46, 9.37], [-15.31, 3.83, 12.09], [-17.11, 2.24, 12.38], [-15.31, 0.03, 14.45], [-17.11, 1.63, 14.75], [-15.31, 2.78, 17.35], [-17.11, 4.38, 17.64], [-15.31, 2.17, 19.71], [-17.11, 0.58, 20.01], [-15.31, 3.83, 22.61], [-17.11, 2.24, 22.9], [-15.31, 0.03, 24.97], [-17.11, 1.63, 25.27], [-15.26, 3.16, 27.43], [-17.03, 4.62, 27.99], [-15.16, 2.46, 30.29], [-16.87, 0.86, 30.73], [-0.15, 1.14, 44.65], [-1.65, 3.34, 44.39], [-0.15, 3.34, 42.24], [-1.65, 1.14, 42.38], [-0.15, 1.03, 39.96], [-1.65, 3.23, 39.96], [-0.16, 2.7, 37.7], [-1.65, 0.48, 37.49], [-0.16, 0.46, 35.3], [-1.66, 2.65, 35.26], [-0.23, 2.69, 32.82], [-1.75, 0.45, 33.21], [-3.15, 1.14, 44.65], [-4.65, 3.34, 44.39], [-3.15, 3.34, 42.24], [-4.66, 1.14, 42.38], [-3.15, 1.03, 39.96], [-4.66, 3.23, 39.96], [-3.15, 2.7, 37.69], [-4.65, 0.48, 37.52], [-3.17, 0.43, 35.32], [-4.67, 2.61, 35.3], [-3.33, 2.63, 32.79], [-4.73, 0.37, 33.26], [-6.16, 1.14, 44.65], [-7.65, 3.34, 44.39], [-6.15, 3.34, 42.24], [-7.66, 1.14, 42.38], [-6.16, 1.03, 39.96], [-7.66, 3.23, 39.96], [-6.15, 2.7, 37.73], [-7.66, 0.48, 37.54], [-6.16, 0.42, 35.37], [-7.67, 2.63, 35.35], [-6.25, 2.54, 32.39], [-7.6, 0.39, 33.32], [-9.16, 1.14, 44.65], [-10.65, 3.34, 44.39], [-9.16, 3.34, 42.24], [-10.66, 1.14, 42.38], [-9.16, 1.03, 39.96], [-10.66, 3.23, 39.96], [-9.16, 2.7, 37.72], [-10.68, 0.48, 37.52], [-9.16, 0.45, 35.37], [-10.68, 2.66, 35.33], [-9.07, 2.67, 33.0], [-10.6, 0.4, 33.25], [-12.16, 1.14, 44.65], [-13.66, 3.34, 44.39], [-12.16, 3.34, 42.24], [-13.66, 1.14, 42.38], [-12.16, 1.03, 39.96], [-13.66, 3.23, 39.96], [-12.18, 2.71, 37.71], [-13.68, 0.48, 37.48], [-12.18, 0.47, 35.32], [-13.67, 2.67, 35.28], [-12.1, 2.67, 32.79], [-13.64, 0.38, 33.2], [-15.16, 1.14, 44.65], [-16.66, 3.34, 44.39], [-15.16, 3.34, 42.24], [-16.66, 1.14, 42.38], [-15.16, 1.03, 39.96], [-16.66, 3.23, 39.96], [-15.17, 2.71, 37.69], [-16.67, 0.48, 37.47], [-15.17, 0.47, 35.28], [-16.67, 2.66, 35.26], [-15.16, 2.67, 32.76], [-16.71, 0.38, 33.19]], "largest_force_eV_per_A": 0.073}, "run_times": ["structure search with the learned potential PET-MAD and D3 (172 atoms): 262 s on 16 vCPUs (AMD EPYC).", "r²SCAN+rVV10 potentials and edges of a bulk crystal in our DFT code (8 atoms): 6 s on 16 vCPUs (Intel Xeon).", "HSE06 band edges of a bulk crystal in our DFT code (8 atoms): 6 s on 16 vCPUs (AMD EPYC).", "r²SCAN+rVV10 relaxation of a slab in our DFT code, 4 runs (72 to 172 atoms): 105 to 3,756 s each on 16 vCPUs (AMD EPYC, Intel Xeon).", "r²SCAN+rVV10 single point of a slab in our DFT code (172 atoms): 270 s on 60 vCPUs (AMD EPYC).", "r²SCAN+rVV10 single point of a slab in our DFT code, 2 runs (72 to 100 atoms): 77 to 94 s each on 16 vCPUs (AMD EPYC, Intel Xeon)."]}